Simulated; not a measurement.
{"series": "Adsorption of the hydrides of group 15 on a free sheet of graphene", "what_changes": "the element", "about": "These values are gathered from the members' own records, and the series may have further members that aren't given here. A pair of members is compared in the methods that have both. The methods disagree on it if two put it in opposite orders, each by more than any stated margin, and it's otherwise too close to tell if one is within that margin. Signs are counted likewise. A percentage is null where the mean size is within the margin. Agreement between methods doesn't show that they're right.", "quantities": [{"quantity": "adsorption energy, in eV", "methods_and_checks": ["Plane-wave PAW DFT, with one adsorbate in a periodic slab's cell. A learned potential proposed the poses, r²SCAN+rVV10 relaxed the best, and the other functionals took its lowest structure, which they relaxed again on metals and left as it was elsewhere, so another form may be lower in them. Each value is for the lowest structure found in which the adsorbate stays whole, counted from the clean slab and the free adsorbate, and is negative for binding. A member that reacted in every start, or in effect in its lowest structure, is missing. Reactions weren't searched for and no barrier was calculated, so a member with no remark on a lower product may be only metastable too. Members can also differ in their cell, as each one's coverage shows, and unlike surfaces in their slab's thickness and in how fully they're ended."], "members": [{"member": "NH3", "note": "0.8 per nm²; no bond to the surface", "r²SCAN+rVV10": -0.14, "rev-vdW-DF2": -0.13, "RPBE-D3": -0.14}, {"member": "PH3", "note": "0.8 per nm²; no bond to the surface; its class is unchecked against measurements", "r²SCAN+rVV10": -0.19, "rev-vdW-DF2": -0.19, "RPBE-D3": -0.19}, {"member": "AsH3", "note": "0.8 per nm²; no bond to the surface; its class is unchecked against measurements", "r²SCAN+rVV10": -0.2, "rev-vdW-DF2": -0.2, "RPBE-D3": -0.21}], "agreement": {"margin": 0.05, "all methods": {"on_each_member's_sign": {"agree": 3, "disagree": 0}, "on_each_pair's_order": {"agree": 1, "disagree": 0, "too_close_to_tell": 2}}, "rev-vdW-DF2 against r²SCAN+rVV10": {"on_each_member's_sign": {"agree": 3, "disagree": 0}, "on_each_pair's_order": {"agree": 1, "disagree": 0, "too_close_to_tell": 2}, "mean_difference": 0.00333, "mean_absolute_difference_as_percent_of_the_mean_size": 1.9, "mean_absolute_difference_in_changes_between_members_as_percent_of_their_mean_size": null}, "RPBE-D3 against r²SCAN+rVV10": {"on_each_member's_sign": {"agree": 3, "disagree": 0}, "on_each_pair's_order": {"agree": 1, "disagree": 0, "too_close_to_tell": 2}, "mean_difference": -0.00333, "mean_absolute_difference_as_percent_of_the_mean_size": 1.9, "mean_absolute_difference_in_changes_between_members_as_percent_of_their_mean_size": null}}}]}